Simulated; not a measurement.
{"property": "local vibrational modes of a defect", "host": "silicon", "formula": "Si", "defect": "As on a site of Si paired with C on a site of Si", "symbol": "As_Si–C_Si", "charge": "-1", "space_group_of_the_host": "Fd-3m", "series": ["Local modes of C on a site of Si paired with another defect, in silicon", "Local modes of As_Si–C_Si in silicon, by charge", "Local modes of As_Si–C_Si(-1) across hosts"], "method": "Every value is calculated by DFT, and not measured, in the plane-wave PAW program VASP 6.6.1, and is in the meta-GGA r²SCAN unless it's under another method's name. The cell has 216 sites, on the lattice of r²SCAN in our DFT code, with one mean-value k-point, a cutoff of 500 eV and the PAW files As_GW, C_GW_new and Si. Its charge has a uniform background, and its forces no correction for that. Each run began with a rough one in PBEsol, from neutral atoms, whose mismatch in charge can set off a BRMIX warning there. The form and spin that it starts from were the lowest at this charge in HSE06, in a search of many sites, shapes and spins in our DFT code, on an earlier build, in which this charge is stable for some Fermi levels. That leaves out states whose carrier spreads into the host's bands. Such a search misses a lower form in about 4% of cases. r²SCAN relaxed that start, and moved the light atom (C#1) by ±0.02 Å along three axes. The other force constants began as the perfect supercell's in r²SCAN, with guessed springs for new bonds. Those that a local mode needs were then calculated, by further moves along it, until at least 95% of it lay along calculated moves. That analysis is by our own code. To compare methods, r²SCAN, the screened hybrid HSE06 and the GGAs PBEsol and RPBE were each set to relax the defect in a cell of 64 sites with one k-point, and to move it there along the highest of those modes, up to three (only the highest of a degenerate set), allowing for a small change in their shape. All keep that one lattice. Each method's own would change its values. There is no dispersion term, spin–orbit coupling, temperature or zero-point expansion of the lattice.", "lab_check": "For modes of heavier atoms, r²SCAN passed a check against 45 measured lines in semiconductors, with none in an oxide. It found no mode for one. Its harmonic values of the rest were 2.0% off on average and 9% at worst, and its changes between defects in one host were 8% off, with the right sign in 269 of the 270 that were over 3%. HSE06 was about 2% off, and PBEsol and RPBE 3 to 4% too low. Over both H and heavier atoms, 45 isotope shifts were 4.6% off. Most of the measured lines were read in abstracts, reviews and tables, and no mode in a gap of the host's bands was among them.", "known_error": "In four defects in silicon, a 2×2×2 k-mesh changed the local modes in this cell by at most 1.3%. But it changed the two of H beside Pt by 6% and 25%, and H beside Ag didn't converge on it, so a defect with a deep level and a soft bond can be much further off. Harder PAW files at 950 eV changed 115 defects' modes by 0.5% on average and 7% at most. Moving every atom changed three defects' by at most 0.2%. A mode near a band's edge can count as local in one cell and not in another, and one can be missed if it's weakly localised, above all in a gap, or if it lies mostly on a displaced neighbour. Under 1,000 cm⁻¹ HSE06's values, which come from its forces, are now and then rough. ", "definitions": "A local mode here lies outside the perfect crystal's phonon bands (over 1% above their top, or in a gap and 2.5% clear of them), and has at least 30% of its kinetic energy on the light atoms and their neighbours. The defect's other atoms may have modes of their own, which are given apart, and only where they were calculated and lie over 2% above the bands. The point group is that of the atoms within about 3 Å of the defect, to 0.05 Å. Modes that it makes degenerate are given as one, at their mean, since the cell's shape and its k-points can split them, and can lower the point group too. Wavenumbers are harmonic unless they're called anharmonic, and are for each element's commonest isotope. Whether a mode shows in infrared absorption or Raman scattering isn't calculated. A light atom's force constants and own wavenumbers are with every other atom held, along its three principal axes, and aren't lines of a spectrum. Its quartiles are those of the wavenumbers among which its kinetic energy along that axis is shared once all atoms move. Inside the host's bands these are rough, since they rest mostly on the perfect crystal's force constants, and are no sharp lines. A small v is a vacancy.", "structure_in_r²SCAN": {"shape": "One As lies on a 4-fold site of Si, with 3 Si at 2.38 to 2.39 Å and 1 C at 3.02 Å. One C lies 0.71 Å from a 4-fold site of Si, with 3 Si at 1.86 to 1.88 Å. Those two atoms are 3.02 Å apart.", "point_group": "C3v", "atoms_Å": {"C#1": "0.000 0.000 0.000", "Si#2": "0.847 -0.832 1.438", "Si#3": "-1.437 -0.835 -0.847", "Si#4": "0.841 1.450 -0.840", "As#5": "-1.729 1.765 1.729"}, "largest_force_left_eV/Å": 0.007}, "electrons_in_r²SCAN": {"net_spin_μB": 0, "least_gap_within_one_spin_at_the_k_point_eV": 0.6, "energies_of_other_net_spins_above_it_unrelaxed_with_64_sites_and_one_k_point_eV": {"2 μB": 0.65}}, "top_of_the_host's_phonon_bands_in_r²SCAN": "519 cm⁻¹, from the force constants of a perfect cell of 216 sites.", "local_modes": [{"r²SCAN_wavenumber_cm⁻¹": 783, "degeneracy": 2, "split_in_this_cell_into_cm⁻¹": [792, 774], "lies": "51% above the host's phonon bands", "shares_of_its_kinetic_energy": {"C#1": 0.81, "Si#2": 0.07, "Si#3": 0.07, "Si#4": 0.06}, "isotopes_in_r²SCAN": [{"change": "¹³C in place of ¹²C at C#1", "wavenumber_cm⁻¹": 758, "shift_cm⁻¹": -24.7}], "by_method_with_64_sites_and_one_k_point_cm⁻¹": {"r²SCAN": 800, "HSE06": 814, "PBEsol": 790, "RPBE": 786}, "methods'_range_as_%_of_their_mean": 3.4}], "light_atoms_in_r²SCAN": [{"atom": "C#1", "neighbours_Å": {"Si#2": 1.865, "Si#3": 1.865, "Si#4": 1.875}, "principal_axes": [{"axis": "0.71 0.00 0.71", "force_constant_eV/Å²": 22.9, "own_wavenumber_cm⁻¹": 721, "quartiles_cm⁻¹": [790, 790, 790]}, {"axis": "-0.40 -0.82 0.40", "force_constant_eV/Å²": 21.9, "own_wavenumber_cm⁻¹": 704, "quartiles_cm⁻¹": [770, 770, 770]}, {"axis": "-0.58 0.57 0.58", "force_constant_eV/Å²": 4.1, "own_wavenumber_cm⁻¹": 305, "quartiles_cm⁻¹": [280, 280, 330]}]}], "bonds_by_method_with_64_sites_and_one_k_point_Å": {"mean from C#1 to Si#2, Si#3 and Si#4": {"r²SCAN": 1.877, "HSE06": 1.872, "PBEsol": 1.885, "RPBE": 1.888}}, "host_crystal": {"primitive_cell_Å": ["0.0000 2.7221 -2.7221", "-2.7221 -2.7221 0.0000", "0.0000 2.7221 2.7221"], "supercell_matrices": {"216 sites": [[-3, -6, -3], [-3, 0, 3], [-3, 0, -3]], "64 sites": [[-2, -4, -2], [-2, 0, 2], [-2, 0, -2]]}}, "run_times": ["r²SCAN relaxation, force constants and local modes, in VASP, in the main cell (216 atoms): 2,144 s on 32 vCPUs (Intel Xeon).", "r²SCAN relaxation and displacements, in VASP, in the small cell (64 atoms): 254 s on 16 vCPUs (AMD EPYC).", "HSE06 relaxation and displacements, in VASP, in the small cell (64 atoms): 349 s on 16 vCPUs (AMD EPYC).", "PBEsol relaxation and displacements, in VASP, in the small cell (64 atoms): 98 s on 16 vCPUs (AMD EPYC).", "RPBE relaxation and displacements, in VASP, in the small cell (64 atoms): 86 s on 16 vCPUs (AMD EPYC).", "r²SCAN single point at another spin, in VASP, in the small cell (64 atoms): 67 s on 16 vCPUs (AMD EPYC)."]}